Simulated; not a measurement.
{"subject": "Diffusion of O as an interstitial along the (112)[1-10] symmetric tilt boundary of WSi2 (C11b)", "series": ["Interstitials diffusing along the (112)[1-10] symmetric tilt boundary of WSi2 (C11b), in which the moving element changes", "Diffusion of O as an interstitial along grain boundaries of WSi2 (C11b), in which the boundary changes"], "method": "Plane-wave PAW r²SCAN, at a cutoff of 540 eV, with no spin–orbit coupling, zero-point energy, tunnelling or entropy. The periodic cell has 168 sites and one defect, 9.1 Å from its images. Its size is fixed, as are the atoms at its second boundary, 14.1 Å away. The perfect crystal's cell has 81 sites, and meshes that are about as dense. The perfect crystal's lowest form was also relaxed in r²SCAN in a cell of 432 sites. That changes its lowest energy by -0.09 eV in r²SCAN, -0.08 eV in PBEsol and -0.08 eV in RPBE, and the segregation energies count from there. The perfect crystal's barriers are still the smaller cell's. A learned potential proposed the defect's forms and the hops between them, some of several atoms at once, within about 4.5 Å of the boundary. An optimiser of ours then relaxed on r²SCAN's forces the forms that might be lowest, and the forms and saddles of the lowest routes, aiming at 0.03 eV/Å, on 5 k-points and with a Gaussian smearing of 0.25 eV. Those runs had no spin. Hops in which atoms pass from site to site in a ring round the cell, or that take an antisite about half its width from the rest of the defect, were left out. Each relaxed hop was traced from end to end, in steps that move no atom by more than about 1 Å, so a short one may have no points but its ends and its top. No frequencies were calculated. Each energy is a single point on 24 k-points, with a search for lower electronic states, extrapolated from a smearing of 0.15 eV. There the program solves a few k-points and interpolates to the rest, and the search's trials take a coarser mesh. The other methods are such single points on r²SCAN's deciding structures, on 24 k-points, scaled to their own volume of WSi2: PBEsol (510 eV, lengths × 0.9988) and RPBE (510 eV, lengths × 1.011). Lengths, charges and moments are r²SCAN's. A route is a chain of hops that carries O on without end, at least partly along the named direction, and its migration barrier is its highest point over that defect's lowest form. Each migration barrier counts from the lowest state in its own cell, so where the boundary binds the mover it can have a higher one than the crystal and still carry more.", "known_errors": "In random cases without a gap, a second search, twice as hard and on another potential, changed the easiest direction's value by 0.03 eV on average (2% of the mean value), and by over 0.1 eV in 4 of 32, and the other direction's by 0.02 eV on average (1% of the mean value), and by over 0.1 eV in 3 of 32. In tests, mostly of metals' grain boundaries, a new search in a cell of about twice the area changed the easiest direction's value by 0.15 eV on average (8% of the mean value), and by over 0.1 eV in 7 of 12, and the other direction's by 0.13 eV on average (6% of the mean value), and by over 0.1 eV in 3 of 11. One ordered boundary or interface at 0 K isn't a real one, which is more disordered and has many routes. In MoSi2 and WSi2 a defect's energy can converge slowly with the cell's size. So a weak binding's sign may differ at a lower coverage. ", "lab_check": "Too few measurements could be compared to pass or fail our migration barriers in conducting compounds. The mean error of r²SCAN was 1.56 eV for 3 loosely measured activation energies of guests in films of TiN (205% of their size, with all of ours too high). Such measurements disagree widely, and a film may have open gaps between its grains.", "clean_boundary": {"method": "r²SCAN", "crystal": "C11b", "disorientation_deg": 60.27, "energy_J_m2": 1.663, "excess_volume_A": 0.39, "work_of_separation_J_m2": 3.43, "roomiest_hole_radius_A": 2.3, "roomiest_hole_radius_in_the_bulk_A": 1.74, "repeat_in_coincidence_cells": 1, "found_by": "A search of 8,055 trials on interatomic potentials, ranked by the learned PET-MAD, varied the grains' slide, the boundary's number of atoms and its repeat, at the crystal's composition. r²SCAN relaxed the lowest candidates, and this is the lowest of those that ended soundly, or the simplest that ties with it. Another form lies within 3% of its energy."}, "doubts": ["Some of these results are doubtful; see the notes after them."], "in_the_perfect_crystal": [{"defect": "O as an interstitial", "searched": {"PET-MAD": {"starts": 30, "forms": 4, "paths": 69}, "r²SCAN": {"forms": 2, "paths": 3}}, "forms": [{"form": "A", "O": {"neighbours_A": {"Si": [1.8, 1.8], "W": [2.04, 2.04]}, "next_atom_beyond_those_A": 2.54, "Voronoi_volume_A3": 8.8, "Bader_charge_e": -1.68}, "over_the_lowest_form_eV": {"r²SCAN": 0.0}}, {"form": "B", "O": {"neighbours_A": {"Si": [1.6, 1.73], "W": [1.98]}, "next_atom_beyond_those_A": 2.5, "Voronoi_volume_A3": 9.4, "Bader_charge_e": -1.73}, "over_the_lowest_form_eV": {"r²SCAN": 0.15}}], "main_hops": [{"hop": 1, "between_forms": ["B", "B"], "atoms_that_move_A": [["O", 0.94]], "O_at_the_top": {"neighbours_A": {"Si": [1.62, 1.93, 1.94], "W": [1.99]}, "next_atom_beyond_those_A": 2.79, "Voronoi_volume_A3": 9.1, "Bader_charge_e": -1.75}, "top_over_its_two_ends_eV": {"r²SCAN": [0.08, 0.08]}, "top_over_the_lowest_form_eV": {"r²SCAN": 0.23}}, {"hop": 2, "between_forms": ["B", "A"], "atoms_that_move_A": [["O", 1.44]], "O_at_the_top": {"neighbours_A": {"Si": [1.7, 1.85, 2.16], "W": [2.01]}, "next_atom_beyond_those_A": 2.52, "Voronoi_volume_A3": 9.2, "Bader_charge_e": -1.7}, "top_over_its_two_ends_eV": {"r²SCAN": [0.8, 0.95]}, "top_over_the_lowest_form_eV": {"r²SCAN": 0.95}}], "lowest_route_in_any_direction": {"hops_in_a_repeat": 3, "repeat_A": 3.21, "highest_hop": 2, "migration_barrier_eV": {"r²SCAN": 0.95, "PBEsol": 0.96, "RPBE": 0.88}}}], "at_the_boundary": [{"defect": "O as an interstitial", "searched": {"PET-MAD": {"starts": 65, "forms": 20, "paths": 521}, "r²SCAN": {"forms": 10, "paths": 17, "further_tops_looked_at": 33}}, "forms": [{"form": "A", "O": {"height_A": 0.97, "neighbours_A": {"Si": [1.7, 1.78], "W": [2.05]}, "next_atom_beyond_those_A": 2.78, "Voronoi_volume_A3": 12.4, "Bader_charge_e": -1.66}, "atoms_between_sites": ["O", "Si"], "host_atoms_well_off_their_sites": 1, "over_the_lowest_form_eV": {"r²SCAN": 0.0}}, {"form": "B", "O": {"height_A": 0.78, "neighbours_A": {"Si": [1.68], "W": [2.06, 2.07]}, "next_atom_beyond_those_A": 2.6, "Voronoi_volume_A3": 11.7, "Bader_charge_e": -1.52}, "over_the_lowest_form_eV": {"r²SCAN": 0.11}}, {"form": "C", "O": {"height_A": 0.0, "neighbours_A": {"Si": [1.67, 1.67]}, "next_atom_beyond_those_A": 2.06, "Voronoi_volume_A3": 11.5, "Bader_charge_e": -1.74}, "over_the_lowest_form_eV": {"r²SCAN": 0.17}}, {"form": "D", "O": {"height_A": 0.93, "neighbours_A": {"Si": [1.69, 1.72], "W": [2.04]}, "next_atom_beyond_those_A": 2.55, "Voronoi_volume_A3": 12.0, "Bader_charge_e": -1.66}, "over_the_lowest_form_eV": {"r²SCAN": 0.21}}, {"form": "E", "O": {"height_A": 1.42, "neighbours_A": {"Si": [1.8, 1.8], "W": [2.09, 2.09]}, "next_atom_beyond_those_A": 2.57, "Voronoi_volume_A3": 10.2, "Bader_charge_e": -1.65}, "over_the_lowest_form_eV": {"r²SCAN": 0.5}}], "main_hops": [{"hop": 1, "between_forms": ["B", "D"], "atoms_that_move_A": [["O", 0.89]], "O_at_the_top": {"height_A": 0.84, "neighbours_A": {"Si": [1.7, 1.96], "W": [2.04]}, "next_atom_beyond_those_A": 2.5, "Voronoi_volume_A3": 11.8, "Bader_charge_e": -1.58}, "top_over_its_two_ends_eV": {"r²SCAN": [0.52, 0.41]}, "top_over_the_lowest_form_eV": {"r²SCAN": 0.62}}, {"hop": 2, "between_forms": ["B", "B"], "atoms_that_move_A": [["O", 2.12]], "O_at_the_top": {"height_A": 0.17, "neighbours_A": {"Si": [1.7, 1.78], "W": [2.02]}, "next_atom_beyond_those_A": 2.82, "Voronoi_volume_A3": 12.0, "Bader_charge_e": -1.66}, "top_over_its_two_ends_eV": {"r²SCAN": [0.86, 0.86]}, "top_over_the_lowest_form_eV": {"r²SCAN": 0.97}}, {"hop": 3, "between_forms": ["C", "B"], "atoms_that_move_A": [["O", 2.26]], "O_at_the_top": {"height_A": 0.56, "neighbours_A": {"Si": [1.68, 1.82, 1.97]}, "next_atom_beyond_those_A": 2.51, "Voronoi_volume_A3": 11.4}, "top_over_its_two_ends_eV": {"r²SCAN": [0.84, 0.9]}, "top_over_the_lowest_form_eV": {"r²SCAN": 1.01}}, {"hop": 4, "between_forms": ["B", "E"], "atoms_that_move_A": [["O", 1.56]], "O_at_the_top": {"height_A": 1.41, "neighbours_A": {"Si": [1.74, 2.05, 2.37], "W": [2.05, 2.08]}, "next_atom_beyond_those_A": 2.85, "Voronoi_volume_A3": 10.8, "Bader_charge_e": -1.6}, "top_over_its_two_ends_eV": {"r²SCAN": [0.93, 0.53]}, "top_over_the_lowest_form_eV": {"r²SCAN": 1.03}}, {"hop": 5, "between_forms": ["B", "D"], "atoms_that_move_A": [["O", 2.1]], "O_at_the_top": {"height_A": 0.97, "neighbours_A": {"Si": [1.61]}, "next_atom_beyond_those_A": 1.98, "Voronoi_volume_A3": 12.3}, "top_over_its_two_ends_eV": {"r²SCAN": [1.02, 0.92]}, "top_over_the_lowest_form_eV": {"r²SCAN": 1.13}}, {"hop": 6, "between_forms": ["E", "C"], "atoms_that_move_A": [["O", 1.83]], "O_at_the_top": {"height_A": 0.67, "neighbours_A": {"Si": [1.68]}, "next_atom_beyond_those_A": 2.05, "Voronoi_volume_A3": 12.2, "Bader_charge_e": -1.49}, "top_over_its_two_ends_eV": {"r²SCAN": [0.78, 1.11]}, "top_over_the_lowest_form_eV": {"r²SCAN": 1.28}}], "lowest_route_along_[1-10]": {"hops_in_a_repeat": 3, "repeat_A": {"[1-10]": 4.54, "[11-1]": 0.0}, "highest_hop": 5, "migration_barrier_eV": {"r²SCAN": 1.13, "PBEsol": 1.16, "RPBE": 1.05}}, "lowest_route_along_[11-1]": {"hops_in_a_repeat": 3, "repeat_A": {"[1-10]": 0.0, "[11-1]": 4.52}, "highest_hop": 6, "migration_barrier_eV": {"r²SCAN": 1.28, "PBEsol": 1.22, "RPBE": 1.16}}}], "result": {"in the perfect crystal": {"migration_barrier_eV": {"r²SCAN": 0.95, "PBEsol": 0.96, "RPBE": 0.88}}, "along [1-10]": {"migration_barrier_eV": {"r²SCAN": 1.13, "PBEsol": 1.16, "RPBE": 1.05}}, "along [11-1]": {"migration_barrier_eV": {"r²SCAN": 1.28, "PBEsol": 1.22, "RPBE": 1.16}}, "segregation_energy_eV_negative_if_bound": {"r²SCAN": -2.04, "PBEsol": -1.89, "RPBE": -1.87}, "easiest_top_over_the_lowest_state_in_the_perfect_crystal_eV": {"r²SCAN": -0.91, "PBEsol": -0.73, "RPBE": -0.82}, "easiest_direction_less_the_perfect_crystal_eV": {"r²SCAN": 0.17, "PBEsol": 0.2, "RPBE": 0.17}, "agreement": "The methods agree on the sign. In r²SCAN, PBEsol and RPBE the migration barrier is higher along the boundary. They span 0.03 eV, or 15% of the largest.", "with_the_segregation_energy_counted": {"about": "That difference plus the segregation energy is the change in the activation energy of the flux that this defect carries, while it's dilute and in equilibrium with the perfect crystal. A strongly bound one soon fills its sites, and then gains less. Another defect may carry more.", "easiest_direction_less_the_perfect_crystal_eV": {"r²SCAN": -1.87, "PBEsol": -1.69, "RPBE": -1.7}, "agreement": "The methods agree on the sign. In r²SCAN, PBEsol and RPBE that flux has a lower activation energy along the boundary. They span 0.18 eV, or 10% of the largest."}, "log10_rates": {"about": "The common logarithm of (kT/h) exp(−E/kT), per second, with that migration barrier as E. The prefactor is assumed, and entropies and correlation are left out, so it may be off by a few powers of ten. It's for a defect that is already there.", "at_100_C": {"easiest direction": {"r²SCAN": -2.4, "PBEsol": -2.8, "RPBE": -1.3, "spread": 1.5}, "perfect crystal": {"r²SCAN": 0.1, "PBEsol": -0.1, "RPBE": 1.0, "spread": 1.1}}, "at_400_C": {"easiest direction": {"r²SCAN": 4.7, "PBEsol": 4.5, "RPBE": 5.3, "spread": 0.8}, "perfect crystal": {"r²SCAN": 6.0, "PBEsol": 6.0, "RPBE": 6.6, "spread": 0.6}}}}, "structures": {"of": "O as an interstitial, at the boundary, relaxed in r²SCAN", "cell_A": [[9.0838, 0.0, 0.0], [4.5419, 9.0292, 0.0], [0.0, 0.0, 28.2656]], "boundary_at_z_A": 14.13, "symbols": "W Si Si Si Si W Si Si Si Si W Si Si Si Si W Si Si Si Si W Si Si W Si Si W Si Si W Si Si W Si Si W Si Si W Si Si W Si Si W Si Si W Si Si W Si Si W Si Si W W Si Si W Si Si W Si Si W Si Si W Si Si W Si Si W Si Si W Si Si W Si Si W Si Si W Si Si W Si Si W W Si Si W Si Si W Si Si W Si Si W Si Si W Si Si W Si Si W Si Si W Si Si W Si Si W Si Si W Si Si W W Si Si W Si Si W Si Si W Si Si W Si Si W Si Si W Si Si W Si Si W Si Si W Si Si W Si Si W Si Si W O", "lowest_form_A": [[1.14, 0.5, 0.0], [3.41, 3.99, 1.12], [1.14, 2.72, 1.34], [1.14, 2.72, 26.92], [3.41, 3.99, 27.15], [5.68, 0.5, 0.0], [7.95, 3.99, 1.12], [5.68, 2.72, 1.34], [5.68, 2.72, 26.92], [7.95, 3.99, 27.15], [5.68, 5.01, 0.0], [7.95, 8.51, 1.12], [5.68, 7.23, 1.34], [5.68, 7.23, 26.92], [7.95, 8.51, 27.15], [10.22, 5.01, 0.0], [12.49, 8.51, 1.12], [10.22, 7.23, 1.34], [10.22, 7.23, 26.92], [12.49, 8.51, 27.15], [3.42, 1.68, 2.21], [1.15, 0.54, 2.76], [3.42, 3.94, 3.55], [1.15, 2.81, 4.09], [3.43, 1.69, 4.75], [1.16, 0.55, 5.41], [3.43, 3.95, 6.1], [1.16, 2.83, 6.71], [3.44, 1.69, 7.41], [1.16, 0.57, 8.02], [3.44, 3.98, 8.7], [1.18, 2.84, 9.37], [3.44, 1.7, 10.01], [1.18, 0.54, 10.6], [3.44, 3.99, 11.34], [1.25, 2.91, 11.88], [3.45, 1.8, 12.77], [0.96, -1.4, 14.07], [3.38, 4.02, 14.16], [1.04, 0.85, 14.7], [3.33, 1.79, 15.47], [1.07, 2.82, 16.33], [3.34, 3.96, 16.91], [1.07, 0.56, 17.6], [3.34, 1.7, 18.23], [1.08, 2.81, 18.89], [3.36, 3.96, 19.56], [1.09, 0.56, 20.23], [3.36, 1.68, 20.86], [1.1, 2.82, 21.55], [3.37, 3.94, 22.17], [1.1, 0.54, 22.84], [3.38, 1.68, 23.51], [1.11, 2.8, 24.17], [3.38, 3.94, 24.71], [1.12, 0.54, 25.5], [3.39, 1.68, 26.06], [7.96, 1.68, 2.21], [5.69, 0.54, 2.76], [7.96, 3.94, 3.55], [5.7, 2.81, 4.09], [7.97, 1.69, 4.76], [5.7, 0.55, 5.42], [7.97, 3.95, 6.1], [5.71, 2.82, 6.71], [7.98, 1.69, 7.41], [5.72, 0.57, 8.03], [7.98, 3.97, 8.72], [5.71, 2.83, 9.36], [8.0, 1.72, 10.07], [5.72, 0.57, 10.58], [7.99, 3.94, 11.41], [5.69, 2.83, 11.9], [7.95, 1.72, 12.88], [5.64, 0.53, 13.01], [7.86, 4.03, 14.16], [5.57, 0.53, 15.29], [7.86, 1.77, 15.51], [5.61, 2.83, 16.38], [7.88, 3.96, 16.91], [5.62, 0.56, 17.71], [7.9, 1.7, 18.24], [5.62, 2.82, 18.91], [7.9, 3.96, 19.57], [5.63, 0.56, 20.25], [7.9, 1.68, 20.86], [5.64, 2.82, 21.56], [7.91, 3.94, 22.17], [5.64, 0.54, 22.85], [7.92, 1.68, 23.51], [5.65, 2.8, 24.17], [7.93, 3.94, 24.71], [5.66, 0.54, 25.51], [7.93, 1.68, 26.06], [7.96, 6.19, 2.21], [5.69, 5.06, 2.76], [7.97, 8.46, 3.55], [5.7, 7.32, 4.09], [7.97, 6.2, 4.75], [5.7, 5.06, 5.41], [7.97, 8.47, 6.1], [5.7, 7.35, 6.7], [7.98, 6.21, 7.4], [5.71, 5.08, 8.01], [7.99, 8.49, 8.71], [5.71, 7.33, 9.26], [7.99, 6.22, 10.02], [5.72, 5.08, 10.57], [7.94, 8.52, 11.39], [5.75, 7.25, 11.8], [7.99, 6.28, 12.76], [5.68, 5.01, 12.99], [7.91, 8.52, 14.14], [5.63, 5.0, 15.25], [7.93, 6.29, 15.52], [5.62, 7.29, 16.39], [7.87, 8.49, 16.9], [5.62, 5.09, 17.69], [7.89, 6.22, 18.26], [5.62, 7.33, 18.97], [7.9, 8.48, 19.56], [5.63, 5.07, 20.25], [7.91, 6.2, 20.86], [5.64, 7.34, 21.57], [7.91, 8.46, 22.17], [5.64, 5.06, 22.85], [7.92, 6.2, 23.51], [5.65, 7.32, 24.17], [7.92, 8.46, 24.71], [5.66, 5.05, 25.51], [7.93, 6.19, 26.06], [12.5, 6.19, 2.21], [10.23, 5.06, 2.76], [12.51, 8.46, 3.56], [10.24, 7.32, 4.09], [12.51, 6.2, 4.75], [10.24, 5.07, 5.42], [12.52, 8.47, 6.1], [10.25, 7.35, 6.71], [12.52, 6.21, 7.4], [10.25, 5.09, 8.0], [12.53, 8.5, 8.72], [10.25, 7.35, 9.37], [12.53, 6.25, 10.02], [10.26, 5.09, 10.56], [12.55, 8.52, 11.43], [10.23, 7.36, 11.93], [12.45, 6.3, 12.76], [10.24, 5.05, 13.0], [12.22, 8.46, 14.27], [10.13, 5.01, 15.24], [12.36, 6.25, 15.55], [10.14, 7.33, 16.37], [12.43, 8.48, 16.92], [10.16, 5.08, 17.7], [12.43, 6.22, 18.26], [10.16, 7.33, 18.91], [12.44, 8.48, 19.56], [10.18, 5.07, 20.24], [12.44, 6.2, 20.87], [10.18, 7.34, 21.56], [12.45, 8.46, 22.17], [10.19, 5.06, 22.85], [12.46, 6.2, 23.51], [10.19, 7.32, 24.17], [12.47, 8.46, 24.71], [10.2, 5.05, 25.51], [12.47, 6.19, 26.06], [0.6, 1.45, 13.16]], "top_of_the_easiest_route_A": [[1.14, 0.5, 0.0], [3.41, 3.99, 1.12], [1.14, 2.72, 1.34], [1.14, 2.72, 26.92], [3.41, 3.99, 27.15], [5.68, 0.5, 0.0], [7.95, 3.99, 1.12], [5.68, 2.72, 1.34], [5.68, 2.72, 26.92], [7.95, 3.99, 27.15], [5.68, 5.01, 0.0], [7.95, 8.51, 1.12], [5.68, 7.23, 1.34], [5.68, 7.23, 26.92], [7.95, 8.51, 27.15], [10.22, 5.01, 0.0], [12.49, 8.51, 1.12], [10.22, 7.23, 1.34], [10.22, 7.23, 26.92], [12.49, 8.51, 27.15], [3.41, 1.68, 2.21], [1.14, 0.54, 2.76], [3.4, 3.94, 3.55], [1.13, 2.81, 4.09], [3.4, 1.69, 4.75], [1.13, 0.55, 5.41], [3.4, 3.94, 6.09], [1.13, 2.83, 6.7], [3.4, 1.69, 7.4], [1.13, 0.57, 8.01], [3.41, 3.97, 8.69], [1.13, 2.85, 9.36], [3.39, 1.7, 10.05], [1.13, 0.53, 10.55], [3.37, 3.99, 11.35], [1.13, 2.93, 11.87], [3.48, 1.79, 12.77], [1.02, -0.15, 13.42], [3.43, 4.02, 14.13], [1.44, 0.59, 15.47], [3.48, 1.84, 15.46], [1.15, 2.85, 16.38], [3.42, 3.98, 16.92], [1.1, 0.56, 17.78], [3.41, 1.7, 18.25], [1.14, 2.84, 18.92], [3.41, 3.97, 19.57], [1.14, 0.56, 20.27], [3.41, 1.69, 20.87], [1.14, 2.83, 21.56], [3.41, 3.95, 22.17], [1.14, 0.54, 22.86], [3.41, 1.69, 23.52], [1.14, 2.81, 24.18], [3.41, 3.94, 24.72], [1.14, 0.54, 25.51], [3.41, 1.68, 26.06], [7.95, 1.68, 2.21], [5.68, 0.54, 2.76], [7.95, 3.94, 3.55], [5.68, 2.81, 4.09], [7.95, 1.69, 4.75], [5.68, 0.55, 5.41], [7.95, 3.94, 6.1], [5.68, 2.82, 6.7], [7.95, 1.69, 7.41], [5.68, 0.57, 8.02], [7.94, 3.97, 8.7], [5.68, 2.82, 9.36], [7.96, 1.7, 10.05], [5.67, 0.56, 10.57], [7.97, 3.99, 11.36], [5.67, 2.83, 11.9], [7.85, 1.78, 12.79], [5.66, 0.51, 13.01], [7.92, 4.01, 14.14], [5.68, 0.53, 15.28], [7.99, 1.77, 15.46], [5.69, 2.84, 16.36], [7.95, 3.97, 16.9], [5.69, 0.57, 17.71], [7.95, 1.71, 18.25], [5.67, 2.83, 18.91], [7.95, 3.97, 19.57], [5.68, 0.57, 20.25], [7.95, 1.69, 20.87], [5.68, 2.82, 21.56], [7.95, 3.95, 22.17], [5.68, 0.55, 22.85], [7.95, 1.69, 23.52], [5.68, 2.81, 24.17], [7.95, 3.94, 24.72], [5.68, 0.54, 25.51], [7.95, 1.68, 26.06], [7.95, 6.19, 2.21], [5.68, 5.05, 2.75], [7.95, 8.46, 3.55], [5.68, 7.32, 4.09], [7.95, 6.2, 4.75], [5.68, 5.06, 5.41], [7.95, 8.47, 6.09], [5.68, 7.34, 6.7], [7.95, 6.21, 7.4], [5.67, 5.07, 8.0], [7.95, 8.49, 8.7], [5.68, 7.33, 9.3], [7.94, 6.23, 10.01], [5.67, 5.05, 10.54], [7.92, 8.49, 11.38], [5.69, 7.24, 11.81], [7.97, 6.28, 12.76], [5.68, 5.02, 12.99], [8.02, 8.49, 14.16], [5.68, 5.03, 15.24], [7.96, 6.29, 15.48], [5.68, 7.34, 16.37], [7.97, 8.47, 16.95], [5.68, 5.09, 17.7], [7.95, 6.22, 18.25], [5.68, 7.33, 18.92], [7.95, 8.48, 19.58], [5.68, 5.08, 20.25], [7.95, 6.2, 20.87], [5.68, 7.34, 21.56], [7.95, 8.46, 22.17], [5.68, 5.06, 22.85], [7.95, 6.2, 23.52], [5.68, 7.32, 24.18], [7.95, 8.46, 24.72], [5.68, 5.05, 25.51], [7.95, 6.19, 26.06], [12.49, 6.19, 2.21], [10.22, 5.06, 2.76], [12.49, 8.46, 3.55], [10.22, 7.32, 4.09], [12.49, 6.2, 4.75], [10.22, 5.06, 5.41], [12.49, 8.47, 6.09], [10.22, 7.34, 6.7], [12.48, 6.21, 7.4], [10.22, 5.09, 7.99], [12.49, 8.49, 8.7], [10.21, 7.34, 9.35], [12.49, 6.23, 10.01], [10.22, 5.1, 10.54], [12.5, 8.49, 11.37], [10.21, 7.35, 11.91], [12.46, 6.28, 12.76], [10.21, 5.05, 13.0], [12.31, 8.47, 14.14], [10.22, 5.02, 15.24], [12.48, 6.3, 15.49], [10.21, 7.34, 16.36], [12.49, 8.48, 16.89], [10.22, 5.1, 17.7], [12.49, 6.22, 18.25], [10.22, 7.34, 18.91], [12.48, 8.48, 19.57], [10.22, 5.08, 20.25], [12.49, 6.2, 20.87], [10.22, 7.34, 21.56], [12.49, 8.46, 22.17], [10.22, 5.06, 22.85], [12.49, 6.2, 23.52], [10.22, 7.32, 24.18], [12.49, 8.46, 24.72], [10.22, 5.05, 25.51], [12.49, 6.19, 26.06], [1.15, 1.43, 13.16]]}, "notes_on_the_results": {"doubts": ["For O as an interstitial, at the boundary: its lowest form also has Si of the clean cell over 0.7 Å from any site, as when the guest pushes an atom aside or takes its place. Its routes don't pass that form, so its barriers assume equilibrium between the forms, and leaving it may take more."]}, "run_times": ["search for forms and paths on the learned potential PET-MAD, 3 runs (169 atoms): 50 to 2,910 s each on 16 vCPUs (AMD EPYC, Intel Xeon).", "r²SCAN relaxations of forms, paths and saddles in the DFT code, 67 runs (82 to 169 atoms): 108 to 5,775 s each on 8 vCPUs (AMD EPYC, AMD EPYC 9755, Intel Xeon, Intel Xeon Platinum 8488C).", "search for forms and paths on the learned potential PET-MAD, 26 runs (82 to 169 atoms): 2 to 2,962 s each on 8 vCPUs (AMD EPYC, Intel Xeon).", "r²SCAN relaxations of forms, paths and saddles in the DFT code, 12 runs (169 atoms): 12 to 182 s each on one H100.", "force constants on the learned potential PET-MAD, from which DFT's optimiser starts (169 atoms): 45 s on 8 vCPUs (AMD EPYC).", "r²SCAN single point, with a search for lower electronic states, in the DFT code, 13 runs (169 to 433 atoms): 45 to 78 s each on one H100.", "PBEsol stresses of the perfect crystal, for its lattice, in the DFT code (3 atoms): 22 s on 16 vCPUs (AMD EPYC).", "PBEsol single point, with a search for lower electronic states, in the DFT code, 5 runs (169 to 433 atoms): 27 to 45 s each on one H100.", "RPBE stresses of the perfect crystal, for its lattice, in the DFT code (3 atoms): 25 s on 16 vCPUs (AMD EPYC).", "RPBE single point, with a search for lower electronic states, in the DFT code, 5 runs (169 to 433 atoms): 26 to 44 s each on one H100.", "r²SCAN single point, with a search for lower electronic states, in the DFT code, in which at least one calculation stopped for want of memory: 115 s on 16 vCPUs (Intel Xeon).", "r²SCAN single point, with a search for lower electronic states, in the DFT code (168 atoms): 348 s on 32 vCPUs (AMD EPYC).", "PBEsol single point, with a search for lower electronic states, in the DFT code (168 atoms): 617 s on 16 vCPUs (Intel Xeon).", "RPBE single point, with a search for lower electronic states, in the DFT code (168 atoms): 388 s on 16 vCPUs (Intel Xeon).", "r²SCAN single point, with a search for lower electronic states, in the DFT code, 6 runs (81 to 82 atoms): 323 to 1,905 s each on 8 vCPUs (AMD EPYC, Intel Xeon).", "PBEsol single point, with a search for lower electronic states, in the DFT code, 4 runs (81 to 82 atoms): 160 to 229 s each on 8 vCPUs (AMD EPYC, Intel Xeon).", "RPBE single point, with a search for lower electronic states, in the DFT code, 4 runs (81 to 82 atoms): 122 to 533 s each on 8 vCPUs (AMD EPYC, Intel Xeon).", "r²SCAN relaxation (82 atoms): 77 s on 8 vCPUs (AMD EPYC).", "r²SCAN relaxation (433 atoms): 20 s on one H100."]}